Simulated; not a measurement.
{"formula": "YNi2Sn3", "space_group": "I4/mmm", "property": "orbital make-up of the electronic states", "method": {"name": "r²SCAN, with Löwdin's projections of the states", "program": "our DFT code", "known_error": "In our tests on 61 crystals, our DFT code and VASP agreed within 0.05 eV on a centre and 1 point on a share nine times in ten, but another choice of orbitals often changes a share by 10 to 60% of itself, and typically moves a centre by 0.1 eV, or by 0.3 for an early metal's d and 0.7 for a metal's p."}, "notes": ["Our DFT code projects the states on free atoms' orbitals, made orthogonal by Löwdin's method, and our own script averages over energy, so counts and shares are approximate.", "A shell's centre is the mean energy of the middle 80% of its filled states, over all its element's atoms, and its marks are the means around their 10% and 90% points. Its count includes its share of the bonds, so a formally empty shell has one too.", "Energies are from the Fermi level, and states are counted down to −12 eV, or −17 for Y 4d, Sn 5s and Sn 5p. A shell may have gaps between its marks, so its centre is a mean and needn't be a level. Weight in a distant band can pull a mark far out, and the centre too.", "Densities of states are of both spins, and are converged to about 5%, except beside narrow peaks and in dips. Those at the Fermi level are averaged over about 0.1 eV, so beside a steep edge they take in its tail.", "The rest of the states lies in shells that aren't named, such as most elements' outer s, or in no orbital, as between the atoms. Most metals' empty p shells aren't projected on, so their neighbours' counts and shares take in part of that weight.", "The d shell of Y is wide enough to take in part of the neighbours' states, so its weight in the filled states and at the Fermi level can be too high.", "These states are calculated without spin–orbit coupling, which would split Sn 5p."], "structure": {"cell": {"a": 4.39, "c": 25.575}, "sites": [["Y", "4e", 0, 0, 0.1606], ["Ni", "4d", 0, 0.5, 0.25], ["Ni", "4e", 0, 0, 0.3964], ["Sn", "4e", 0, 0, 0.2999], ["Sn", "8g", 0, 0.5, 0.0566]], "relaxed_in": "r²SCAN", "starting_structure": "a guess, made by putting other elements into a structure that a learned potential had relaxed, and scaling its cell"}, "values": {"filled_shells": {"Y 4d": {"electrons_per_atom": 2.1, "centre_eV": -2.39, "lower_mark_eV": -7.0, "upper_mark_eV": -0.3}, "Ni 3d": {"electrons_per_atom": 9.0, "centre_eV": -1.92, "lower_mark_eV": -3.1, "upper_mark_eV": -0.9}, "Sn 5s": {"electrons_per_atom": 1.4, "centre_eV": -7.86, "lower_mark_eV": -10.1, "upper_mark_eV": -3.6}, "Sn 5p": {"electrons_per_atom": 2.9, "centre_eV": -3.24, "lower_mark_eV": -7.0, "upper_mark_eV": -0.9}}, "states_at_the_fermi_level_per_eV_per_atom": 0.47, "mean_states_per_eV_per_atom_in_ranges_from_the_fermi_level": {"−1.5 to 0 eV": 0.89, "−0.3 to 0 eV": 0.49, "0 to 0.3 eV": 0.46, "0 to 1.5 eV": 0.33}, "shares_at_the_fermi_level_percent": {"Ni 3d": 36, "Sn 5p": 29, "Y 4d": 24, "Sn 5s": 5, "the rest": 6}, "states_at_the_fermi_level_per_eV_per_atom_of_its_element": {"Y 4d": 0.68, "Ni 3d": 0.5, "Sn 5s": 0.044, "Sn 5p": 0.27}}, "ground_state": {"method": "r²SCAN", "program": "our DFT code", "energy_above_hull_meV_per_atom": 31, "magnetic_order": "none"}, "notes_on_the_results": {"notes": ["Within 1.5 eV of the Fermi level the density of states, per eV and atom and averaged over about 0.1 eV, is highest (2.46) at the lower end of that range. Within 1.5 eV of the Fermi level it is lowest (0.20) at +1.30 eV."]}, "run_times": {"this_property": ["Our DFT code, r²SCAN single point with density of states (12 atoms, 8×8×8 k-mesh, 15×15×15 k-mesh for the density of states): 26 s on 16 vCPUs (AMD EPYC)."]}}